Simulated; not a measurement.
{"formula": "LaAu3Al3", "space_group": "Pmmn", "property": "plasma frequency and Fermi velocity", "method": {"name": "r²SCAN", "program": "The DFT code and BoltzTraP2 26.3.1", "known_error": "In our tests on 28 metals, its plasma frequencies missed the measured ones by 13% in the median and were mostly too high, most of all in the magnets Fe and FeSn, at 1.7 and 2.6 times the measured."}, "notes": ["BoltzTraP2 interpolated the bands from 900 irreducible k-points. The sums over the Fermi surface are at 300 K, without spin–orbit coupling. The plasma frequency is Drude's, unscreened. All electrons are taken to have one mean free path λ, which isn't calculated. Correlations that make electrons heavier are left out."], "values": {"plasma_frequency_eV": 4.29, "rms_fermi_velocity_1e5_m_per_s": 5.57, "resistivity_times_mean_free_path_1e-16_ohm_m2": 16.7, "lowest_plasma_frequency_eV": 3.54, "highest_plasma_frequency_eV": 5.02, "resistivity_times_mean_free_path_along_best_axis_1e-16_ohm_m2": 12.7, "resistivity_times_mean_free_path_along_worst_axis_1e-16_ohm_m2": 22.2}, "structure": {"origin_choice": 2, "cell": {"a": 4.389, "b": 7.15, "c": 8.68}, "sites": [["La", "2a", 0.25, 0.25, 0.239], ["Au", "2b", 0.25, 0.75, 0.4449], ["Au", "4e", 0.25, 0.0297, 0.8994], ["Al", "2b", 0.25, 0.75, 0.1314], ["Al", "4e", 0.25, 0.0555, 0.6069]], "relaxed_in": "r²SCAN", "starting_structure": "a guess, made by putting other elements into another crystal's structure, and relaxing or resizing it with learned potentials"}, "ground_state": {"method": "r²SCAN", "program": "dft", "energy_above_hull_meV_per_atom": 6, "magnetic_order": "none"}, "notes_on_the_results": {"notes": ["The plasma frequency is 5.02 eV along a, 4.18 along b and 3.54 along c, with a root mean square of 4.29. On their own k-mesh, these sums have 0.44 states per eV and atom at the Fermi level.", "The resistivity times λ is 12.7 × 10⁻¹⁶ Ω m² along a, 17.8 along b and 22.2 along c, with a harmonic mean of 16.7."]}, "run_times": {"this_property": ["r²SCAN single point with band energies, 7 runs (14 atoms, 168 k-points): from 11 s (bands at 60 k-points) to 38 s (bands at 900 k-points) on 16 vCPUs (AMD EPYC), summing to 2.6 min.", "BoltzTraP2, band interpolation and Boltzmann transport, 4 runs (14 atoms): from 3 s (7 bands, 60 irreducible k-points) to 9 s (8 bands, 900 irreducible k-points) on 4 vCPUs (AMD EPYC), summing to 20 s.", "Together these used 43 vCPU-minutes."]}}